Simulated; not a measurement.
{"property": "segregation of a dopant, solute or vacancy to a planar fault", "host": "GaAs", "host_structure": "zinc-blende", "fault": "extrinsic stacking fault on (1 1 1)", "guest": "P on a site of As, neutral", "series": ["Guests on sites of As at the extrinsic stacking fault on (1 1 1) in zinc-blende GaAs"], "definition": "A segregation energy is that of the cell with the guest at a site, less that with it at the reference, 11.1 Å from the fault's middle. A negative one means that the fault binds the guest. The record is for this charge alone, which needn't be the stable one.", "method": "r²SCAN in VASP 6.6.1, with plane waves and PAW, in a fixed periodic cell of 168 sites, in which the faults lie 23 Å apart and the guest 13.9 Å from its images. The learned potential PET-MAD, which knows no charge, relaxed 24 starts, with the guest or its neighbours pushed off each site. r²SCAN relaxed every atom, from each ideal site, shaken and without symmetry. It took the PAW files As, Ga and P, and our own optimiser moved the atoms. Any Bader charges are critic2's, on VASP's grid, and any moments are within the PAW spheres. The plane waves had a cutoff of 350 eV, with Gaussian smearing of 0.01 eV, and energies are taken to zero width. The k-mesh was 2×2×1, shifted off Γ. Each final structure was run with and without spin, unless it had closed shells and a gap of over 0.4 eV, and the lower state kept. HSE06 and PBEsol repeated the main sites as single points on r²SCAN's structures, at 350 and 350 eV. The structures were scaled by 1.002 for PBEsol, which brings the pure host to that functional's own volume. HSE06 began from r²SCAN's spin, at the one k-point (¼, ¼, ¼) and with a coarser grid for the orbitals, and its energies add r²SCAN's change from those to its own mesh and grid. There is no spin–orbit coupling, and no vibration or temperature. Neighbours are listed out to 3.00 Å, or to 1.22 times the nearest one's distance if that is more. The clean fault's and the perfect crystal's values are from smaller cells, with their own meshes and cutoffs.", "known_errors": "No segregation energy has been checked against a measurement. Wider or longer cells moved ten guests' energies by 0.003 eV (3%) on average, and at most by 0.019. A search with about three times the starts, and harder shakes, changed one of 32 cases drawn at random by over 0.01 eV: an interstitial H, by 0.08. None of those guests had a lone pair. Any checks and tests that are quoted were made in another program, our DFT code, on like cells. On 33 cases in semiconductors, the two programs' segregation energies differed on average by 0.005 eV (2%) in r²SCAN and 0.004 (2%) in HSE06, and at most by 0.04 of 1.5 eV.", "segregation_energy_on_the_site_nearest_the_fault's_middle_eV": {"r2SCAN": -0.001, "HSE06": -0.001, "PBEsol": -0.001}, "agreement": "Every method is within 0.01 of zero.", "sites": [{"height_ang": 1.23, "segregation_energy_eV": {"r2SCAN": -0.001, "HSE06": -0.001, "PBEsol": -0.001}, "r2SCAN": {"without_the_guest": {"stacking": "cubic", "neighbours_ang": "4 Ga at 2.457"}, "neighbours_ang": "3 Ga at 2.394, 1 Ga at 2.396", "move_off_the_site_ang": 0.0, "bader_charge_e": -0.8, "gap_on_a_mesh_that_misses_the_band_edges_eV": 1.74}}, {"height_ang": -2.05, "segregation_energy_eV": {"r2SCAN": 0.008, "HSE06": 0.006, "PBEsol": 0.006}, "r2SCAN": {"without_the_guest": {"stacking": "hexagonal", "neighbours_ang": "3 Ga at 2.457, 1 Ga at 2.469"}, "neighbours_ang": "3 Ga at 2.394, 1 Ga at 2.407", "move_off_the_site_ang": 0.0, "bader_charge_e": -0.8, "gap_on_a_mesh_that_misses_the_band_edges_eV": 1.74}}, {"height_ang": 4.52, "segregation_energy_eV": {"r2SCAN": 0.008}, "r2SCAN": {"without_the_guest": {"stacking": "hexagonal", "neighbours_ang": "3 Ga at 2.457, 1 Ga at 2.470"}, "neighbours_ang": "3 Ga at 2.393, 1 Ga at 2.407", "move_off_the_site_ang": 0.0, "bader_charge_e": -0.8, "gap_on_a_mesh_that_misses_the_band_edges_eV": 1.74}}, {"height_ang": -5.34, "segregation_energy_eV": {"r2SCAN": 0.0}, "r2SCAN": {"without_the_guest": {"stacking": "cubic", "neighbours_ang": "4 Ga at 2.458"}, "neighbours_ang": "4 Ga at 2.395", "move_off_the_site_ang": 0.0, "bader_charge_e": -0.8, "gap_on_a_mesh_that_misses_the_band_edges_eV": 1.74}}, {"height_ang": -8.62, "segregation_energy_eV": {"r2SCAN": 0.0}, "r2SCAN": {"without_the_guest": {"stacking": "cubic", "neighbours_ang": "4 Ga at 2.456"}, "neighbours_ang": "4 Ga at 2.394", "move_off_the_site_ang": 0.0, "bader_charge_e": -0.8, "gap_on_a_mesh_that_misses_the_band_edges_eV": 1.74}}, {"height_ang": 11.07, "role": "the reference", "stands_at_eV": 0.0, "r2SCAN": {"without_the_guest": {"stacking": "cubic", "neighbours_ang": "4 Ga at 2.456"}, "neighbours_ang": "4 Ga at 2.394", "move_off_the_site_ang": 0.0, "bader_charge_e": -0.8, "gap_on_a_mesh_that_misses_the_band_edges_eV": 1.73}}], "change_in_the_fault's_energy_for_each_percent_of_those_sites_mJ_per_m2": {"about": "It's an estimate for dilute guests spread at random, with no segregation. One part sums the energies on the 4 atomic planes of As nearest the fault, and is uncertain by about 0.2, from the reference alone. The other is from the fault's own stress, as each per cent changes the lattice by −0.036%, taken as alike along all axes.", "r2SCAN": -0.1, "its_parts": {"from_the_sites": 0.2, "from_the_lattice": -0.2}}, "relaxation_volume_at_the_reference_from_the_cell's_pressure_r2SCAN_ang3": -5.0, "clean_fault_r2SCAN": {"energy_mJ_per_m2": 49.5, "expansion_along_the_normal_ang": 0.04, "volume_for_each_site_ang3": 22.85}, "perfect_crystal_r2SCAN": {"space_group": "F-43m (216)", "unstrained_cell_to_which_the_indices_refer": {"a_ang": 5.672, "b_ang": 5.672, "c_ang": 5.672, "alpha": 90.0, "beta": 90.0, "gamma": 90.0}, "bulk_modulus_at_fixed_shape_and_sites_GPa": 74, "unstrained_gap_on_its_own_denser_mesh_eV": 0.98}, "structures_r2SCAN": {"about": "The atoms are those nearest the guest, in Å from it, with z along the fault's normal.", "cell_ang": [[12.032, -6.947, 0.0], [0.0, 13.893, 0.0], [0.0, 0.0, 22.962]], "at_a_height_of_1.23_ang": ["P 0.000 0.000 0.000", "Ga 0.001 -0.002 -2.391", "Ga 0.001 -2.258 0.800", "Ga 1.956 1.127 0.801", "Ga -1.955 1.128 0.802", "As -1.993 -1.154 -3.259", "As 0.002 2.302 -3.259", "As -3.992 -0.001 -0.002", "As -1.995 3.458 -0.002", "As 1.998 3.457 -0.001", "As 1.997 -1.154 -3.260", "As -1.995 -3.460 -0.001", "As 3.996 0.000 -0.001", "As 1.998 -3.460 -0.001", "As -1.994 1.151 3.278", "As 0.000 -2.306 3.276", "As 1.997 1.152 3.277", "Ga 0.002 -0.001 4.121"], "at_the_reference": ["P 0.000 0.000 0.000", "Ga -1.955 -1.130 0.796", "Ga 0.002 -0.001 -2.394", "Ga 1.956 -1.129 0.794", "Ga 0.001 2.259 0.795", "As -1.995 -1.153 3.258", "As 0.001 2.305 3.258", "As 1.998 -1.153 3.256", "As -1.993 1.152 -3.261", "As -3.993 0.000 -0.003", "As 1.998 1.151 -3.261", "As 0.002 -2.304 -3.262", "As -1.996 -3.460 -0.002", "As -1.997 3.459 -0.002", "As 1.998 3.459 -0.003", "As 3.995 0.000 -0.001", "As 1.998 -3.459 -0.002"]}, "run_times": ["r²SCAN relaxation of the perfect crystal, in VASP (2 atoms): 119 s on 16 vCPUs (AMD EPYC).", "r²SCAN relaxation of a fault, with single points of it and of the perfect crystal, in VASP (14 atoms): 444 s on 32 vCPUs (AMD EPYC).", "a search of a guest's sites and forms on the learned potential PET-MAD (168 atoms): 74 s on 16 vCPUs (AMD EPYC).", "r²SCAN runs of the wide cell without a guest, in VASP, 2 runs (168 atoms): 439 to 2,397 s each on 32 vCPUs (AMD EPYC).", "r²SCAN relaxation and single point of a guest at one site, in VASP, 6 runs (168 atoms): 1,025 to 2,467 s each on 32 vCPUs (AMD EPYC, Intel Xeon).", "HSE06 single points on r²SCAN's structures, in VASP, 3 runs (168 atoms): 2,040 to 2,667 s each on 32 vCPUs (AMD EPYC).", "PBEsol search for the perfect crystal's volume, in VASP (2 atoms): 22 s on 16 vCPUs (Intel Xeon).", "PBEsol single points on r²SCAN's structures, in VASP, 3 runs (168 atoms): 152 to 243 s each on 32 vCPUs (AMD EPYC, Intel Xeon)."]}